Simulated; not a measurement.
{"formula": "Cs3Eu2Cl7", "space_group": "I4/mmm", "property": "magnetic ground state among collinear orders", "method": {"name": "r²SCAN+rVV10", "program": "dft", "known_error": "On compounds whose moments are Eu's in our tests, it told rightly whether a magnet has a net moment or is an antiferromagnet in 40 of 65, gave a net moment to 25 of the 51 antiferromagnets, and gave moments to all 6 that have no magnetic order. Its competing phases and elements may have used any of our builds. Put on one zero, their energies agreed within 0.13 meV per atom in nine of ten, but about one magnetic run in fifty ended in another state."}, "notes": ["The moments are spins alone, and a site's is that within a sphere whose radius is about 0.4 of its atom's shortest bond.", "r²SCAN can make the volume of a compound of divalent Eu 5% too small.", "r²SCAN puts europium's filled 4f states too high, so the real gap may be much wider than r²SCAN's."], "caution": "Some of these results are doubtful; see the notes after them.", "values": {"magnetic_order": "ferromagnetic", "kind_of_order_is_decided_in_this_method": false, "net_moment_μB_per_formula_unit": 14.0, "magnetisation_T": 0.37, "site_moments_μB": {"Eu": 6.83}, "list_of_orders": [{"order": "parallel spins", "energy_meV_per_magnetic_atom": 0}, {"order": "spins opposed in none of the Eu–Eu pairs at 5.56 Å, none at 5.64 Å and all at 9.32 Å", "energy_meV_per_magnetic_atom": 0.0}, {"order": "spins opposed in none of the Eu–Eu pairs at 5.56 Å, all at 5.64 Å and none at 9.32 Å", "energy_meV_per_magnetic_atom": 0.6}, {"order": "spins opposed in none of the Eu–Eu pairs at 5.56 Å, all at 5.64 Å and all at 9.32 Å", "energy_meV_per_magnetic_atom": 0.6}, {"order": "spins opposed in all of the Eu–Eu pairs at 5.56 Å, all at 5.64 Å and half at 9.32 Å", "energy_meV_per_magnetic_atom": 3.3}]}, "structure": {"cell": {"a": 5.559, "c": 28.191}, "sites": [["Cs", "2a", 0, 0, 0], ["Cs", "4e", 0, 0, 0.1813], ["Eu", "4e", 0, 0, 0.4], ["Cl", "2b", 0, 0, 0.5], ["Cl", "4e", 0, 0, 0.3008], ["Cl", "8g", 0, 0.5, 0.0952]], "relaxed_in": "r²SCAN+rVV10", "starting_structure": "a guess, made by putting other elements into another crystal's structure, and relaxing or resizing it with learned potentials"}, "ground_state": {"method": "r²SCAN+rVV10", "program": "dft", "energy_above_hull_meV_per_atom": 18}, "notes_on_the_results": {"notes": ["By their coarse meshes of k-points, the list's energies can be several meV off.", "The magnetic order is undecided, since the lowest states are too close to rank with confidence. One of them has opposed spins and no net moment, and the values are for another. The pairs that Cl bridges at over 140° are Eu–Cl–Eu at 5.56 Å (174°) and 5.64 Å (180°).", "This is the lowest state found from nine collinear starts. The list's distances and energies, per Eu, are from rougher runs with fewer k-points, on the structure relaxed from parallel spins. With the full k-points, and relaxed only where that promised a gain, the best other state lies within 0.1 meV per Eu of it. In the rougher runs, an opposed order at +2.8 meV per Eu has a gap in r²SCAN+rVV10 that is 0.06 eV wider than parallel spins'. The list leaves out further states, from +1.0 up."]}}